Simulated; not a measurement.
{"material": "Cmcm Nb₂B₃(010) on Fm-3m CrN(100)", "family": "metals on semiconductors and insulators", "design": {"substrate": "CrN", "film": "Nb2B3", "fit": 1}, "method": "One abrupt interface between two stoichiometric slabs in vacuum, at 0 K, with the film strained to the substrate. Indices are on the axes of each space group's standard setting. Each crystal was relaxed beforehand in r²SCAN+rVV10 in VASP. The learned potential PET-MAD ranked its faces and endings, and with D3 chose the arrangement, and but for magnetic metals and some other magnets set the film's thinning and inner displacements and each slab's far face, which DFT holds as they are. r²SCAN+rVV10 in our DFT code (PAW, 480 eV, dipole correction) relaxed up to 6 Å on each side of the interface, and the same atoms of each slab alone, for up to three pairs of endings. The values are those of the pair with the highest work of separation less the cost of its two cuts, which is the potential's less what the bare slabs gain in DFT. Band edges are those of the unstrained bulk crystals in HSE06, plus any spin–orbit shift from r²SCAN in VASP, lined up by the atoms' potentials in each slab's middle, and followed to the interface along any field there.", "check_against_measurements": {"summary": "The barriers were compared with published measurements on 249 pairs, whatever face was measured and with a pair's two barriers related by its measured gap, and were 0.45 eV off for electrons and 0.53 for holes (root mean square), with the largest misses on wide gaps. Their differences between two substrates under one metal beat predicting none, though for electrons only narrowly without the gaps of over 5 eV, but those between two metals on one substrate didn't: they were 0.44 eV off against 0.38, though 70% of those measured at 0.2 eV or more had the right sign. The works were compared with those of 62 pairs, mostly from liquid drops on ceramics or glass and then raised by 28% (the median by which the solid metals' calculated surface energies exceed their liquids' measured surface tensions), and were 0.76 J/m² too high on average, most of all on nitrides, SiC and diamond, and their differences were worse than predicting none (1.04 against 0.54 J/m²). The dipole is unchecked. Where two metals' barriers were calculated to differ by 0.65 eV or more, the measured difference was typically a third of that, so a ranking of metals is the calculation's, and may not hold in real contacts. The 25 electron barriers that were calculated at 0.6 eV or less, with 1.5 eV or more for holes, were 0.5 eV too low on average. About a fifth of the library was added after this comparison: most of its magnets, ordered alloys and semimetals, every crystal of over 24 atoms, and those with Pr, Nd or a noble gas. Eleven electron barriers with those metals, seven of them Cr's, were then 0.77 eV off, or 0.43 without Cr on BN, which was 2.2 eV too low. Three more were stopped unfinished.", "properties": {"electron barrier": {"bar": "missed, with an error in a change of substrate of 0.63 eV, against a bar of 0.40 and 1.31 for predicting no change", "least_change_taken_as_resolved": "0.65 eV"}, "hole barrier": {"bar": "missed, with an error in a change of substrate of 0.80 eV, against a bar of 0.40 and 1.71 for predicting no change", "least_change_taken_as_resolved": "0.8 eV"}}, "failed": {"a barrier's change between two metals on one substrate": "an error of 0.44 eV, against a bar of 0.40 and 0.38 for predicting no change", "work of separation": "an error in a change of 1.04 J/m², against a bar of 0.45 and 0.54 for predicting no change"}}, "known_limit": "Against measurements of liquid metals on crystals with a gap, this method's works of separation did worse than predicting no change. They are those of ideal, clean faces, and can be many times the measured ones, above all on diamond, SiC and nitrides. Our DFT code often warns that a k-mesh, which is shifted off Γ, lacks the crystal's symmetry. For 107 bulk crystals with that warning, the HSE06 gaps were within 0.1 eV of VASP's. Its effect on the slabs is untested.", "warnings": ["Real CrN has another antiferromagnetic order than this one.", "HSE06 can miss a magnet's gap by over 1 eV. It makes those of iron(III)'s and chromium(III)'s oxides too wide, and those of manganese(II)'s compounds too narrow.", "Nothing tests how far the two crystals would react in time, or whether this interface could be grown. Other faces, endings or oxygen contents can give very different values."], "caution": "Some of these results are doubtful; see the notes after them.", "substrate": {"formula": "CrN", "space_group": "Fm-3m", "lattice_lengths_A": [4.15, 4.15, 4.15], "face": "(100)", "cells_in_the_ending": 1, "outer_planes_before_relaxing": "Cr₂N₂, Cr₂N₂ at 2.1 Å", "on_the_relaxed_bare_face": "each element's outermost atom lies at a depth of 0.0 Å for N and 0.1 Å for Cr", "space_group_note": "The group is that without the spins. The cell was relaxed in a magnetic order of lower symmetry.", "hse06_gap_eV": 1.62, "r2scan_rvv10_gap_without_spin_orbit_coupling_eV": 0.29, "spin_orbit_coupling_included": false, "bare_ionisation_energy_eV": 4.9, "bare_electron_affinity_eV": 3.28}, "film": {"formula": "Nb2B3", "space_group": "Cmcm", "lattice_lengths_A": [3.302, 19.476, 3.123], "face": "(010)", "cells_in_the_ending": 1, "outer_planes_before_relaxing": "Nb, B at 0.7 Å, B at 1.7 Å, Nb at 2.6 Å", "on_the_relaxed_bare_face": "each element's outermost atom lies at a depth of 0.0 Å for Nb and 0.7 Å for B", "note": "The lattice lengths are the unstrained crystal's, and the bare levels the strained film's.", "bare_work_function_eV": 4.2}, "fit": "5 cells of Nb₂B₃(010) on 3 of CrN(100), with [001] along [011], in 51.6 Å² and 232 atoms; the film is strained by +4.8% and −4.4% in the plane and −0.3% along its normal", "values": {"electron_barrier_eV": 0.27, "hole_barrier_eV": 1.35, "work_of_separation_J_per_m2": 4.03, "shortest_distance_across_A": 2.06, "interface_dipole_eV": 0.65}, "standard_errors": {"electron_barrier_eV": 0.2, "hole_barrier_eV": 0.2, "interface_dipole_eV": 0.2}, "definitions": {"electron_barrier_eV": "The substrate's conduction edge less the Fermi level.", "hole_barrier_eV": "The Fermi level less the substrate's valence edge.", "work_of_separation_J_per_m2": "The energy to part the interface into two relaxed slabs, with the film still strained.", "shortest_distance_across_A": "The shortest distance between an atom of the substrate and one of the film.", "interface_dipole_eV": "How far joining raises the film's levels against the substrate's, from where a common vacuum level puts them.", "standard_errors": "Rough allowances for tied endings, a field in a slab, charge in r²SCAN's bands or a semimetal's gap on the k-mesh. They aren't statistical, and leave out the method's own error."}, "search": ["the learned potential PET-MAD, with D3's dispersion, relaxed 32 placings, and has a work of separation of 3.12 J/m² for this one", "CrN ends, before relaxing and in one cell of its face, in Cr₂N₂, Cr₂N₂ at 2.1 Å", "Nb₂B₃ ends, before relaxing and in one cell of its face, in Nb, B at 0.7 Å, B at 1.7 Å, Nb at 2.6 Å", "the potential has no spin, and was given Al in place of Cr", "in the search, magnetic CrN kept its bulk's structure throughout"], "other_endings": [], "bonding": "shortest distance across 2.06 Å (Nb–N, the film's atom first); contacts within 1.17 times their covalent radii and 0.7 Å of both atoms' shortest: Nb–N 13.6 per nm² at 2.06–2.67 Å, Nb–Cr 7.7 per nm² at 2.69–2.71 Å", "magnetism": ["bulk CrN is antiferromagnetic, with 2.8 µB on Cr, which came lowest from 3 collinear starts in VASP's r²SCAN before it was relaxed, by 23 meV for each magnetic atom; longer and non-collinear orders weren't tried, and the real crystal's may differ", "in our DFT code's spheres, which differ from VASP's, its magnetic atoms nearest the interface have 2.1 to 2.4 µB on Cr, against 2.3 µB on Cr at the bare face; inside the slab they have 2.3 to 2.4 µB on Cr", "CrN's cells are counted as magnetic ones, and its slab's moments needn't cancel", "with spins started as in the bulk, the joined cell has 0.2 µB, and its parts 0.0"], "moments_of_the_structures_atoms_bohr_magnetons": [2.42, -0.0, -2.42, 0.0, 2.35, 0.04, -2.35, -0.04, 2.37, -0.0, -2.37, 0.0, 2.36, -0.0, -2.36, 0.0, 2.36, 0.0, -2.36, -0.0, 2.36, 0.0, -2.37, -0.0, 2.37, -0.0, -2.37, 0.0, 2.36, -0.01, -2.37, 0.01, 2.36, -0.01, -2.37, 0.0, 2.37, -0.02, -2.36, 0.01, 2.37, 0.02, -2.39, -0.01, 2.42, -0.0, -2.42, 0.0, 2.35, 0.04, -2.35, -0.04, 2.37, -0.0, -2.37, 0.0, 2.36, -0.0, -2.36, 0.0, 2.36, 0.0, -2.36, 0.0, 2.36, 0.0, -2.37, -0.0, 2.37, -0.0, -2.37, -0.0, 2.37, -0.0, -2.36, -0.0, 2.35, -0.01, -2.3, 0.01, 2.31, -0.01, -2.35, 0.02, 2.39, -0.02, -2.32, 0.01, 2.42, -0.0, -2.42, 0.0, 2.35, 0.04, -2.35, -0.04, 2.37, -0.0, -2.37, 0.0, 2.36, -0.0, -2.36, 0.0, 2.36, 0.0, -2.36, 0.0, 2.37, 0.0, -2.37, -0.0, 2.37, 0.0, -2.37, 0.0, 2.34, 0.0, -2.34, 0.0, 2.3, -0.0, -2.34, 0.01, 2.31, 0.0, -2.26, 0.0, 2.13, -0.01, -2.13, 0.01, -0.08, 0.0, -0.0, 0.01, 0.0, 0.0, -0.01, -0.0, -0.0, 0.0, -0.0, -0.0, 0.0, 0.0, 0.0, -0.0, -0.01, 0.0, -0.01, -0.0, 0.09, 0.0, -0.0, -0.01, 0.0, 0.0, 0.01, 0.0, -0.0, -0.0, 0.0, 0.0, -0.0, 0.01, -0.0, 0.0, -0.0, 0.0, 0.01, -0.02, -0.08, -0.0, 0.0, 0.01, -0.0, -0.0, -0.01, 0.0, 0.0, 0.0, -0.0, -0.0, -0.0, -0.0, 0.0, -0.0, 0.0, 0.0, -0.01, 0.03, 0.03, 0.0, -0.0, -0.0, 0.0, 0.0, 0.0, -0.0, -0.0, -0.0, 0.0, 0.0, -0.0, 0.0, -0.0, -0.0, 0.0, -0.0, -0.0, 0.09, 0.04, -0.0, 0.0, -0.01, -0.0, -0.0, 0.0, 0.0, 0.0, -0.0, -0.01, 0.0, 0.0, -0.01, -0.0, 0.0, -0.0, -0.0, 0.01, -0.07], "structure": {"cell_A": [[2.985, 0.0, 0.0], [0.0, 17.296, 0.0], [0.0, 0.0, 53.76]], "symbols": "Cr N Cr N Cr N Cr N Cr N Cr N Cr N Cr N Cr N Cr N Cr N Cr N Cr N Cr N Cr N Cr N Cr N Cr N Cr N Cr N Cr N Cr N Cr N Cr N Cr N Cr N Cr N Cr N Cr N Cr N Cr N Cr N Cr N Cr N Cr N Cr N Cr N Cr N Cr N Cr N Cr N Cr N Cr N Cr N Cr N Cr N Cr N Cr N Cr N Cr N Cr N Cr N Cr N Cr N Cr N Cr N Cr N Cr N Cr N Cr N Cr N Cr N Cr N Cr N Cr N Cr N Nb B B Nb B B Nb B B Nb Nb B B Nb B B Nb B B Nb Nb B B Nb B B Nb B B Nb Nb B B Nb B B Nb B B Nb Nb B B Nb B B Nb B B Nb Nb B B Nb B B Nb B B Nb Nb B B Nb B B Nb B B Nb Nb B B Nb B B Nb B B Nb Nb B B Nb B B Nb B B Nb Nb B B Nb B B Nb B B Nb", "substrate_atoms": 132, "positions_from_the_learned_potential_A": [[2.99, 1.84, 6.71], [1.49, 3.28, 6.71], [2.99, 4.72, 6.71], [1.49, 0.4, 6.71], [1.49, 3.38, 8.79], [2.99, 4.83, 8.79], [1.49, 0.5, 8.79], [2.99, 1.94, 8.79], [2.99, 4.93, 10.86], [1.49, 0.61, 10.86], [2.99, 2.05, 10.86], [1.49, 3.49, 10.86], [1.49, 0.71, 12.93], [2.99, 2.15, 12.93], [1.49, 3.59, 12.93], [2.99, 5.03, 12.93], [2.99, 2.26, 15.0], [1.49, 3.7, 15.0], [2.99, 5.14, 15.0], [1.49, 0.82, 15.0], [1.49, 3.8, 17.08], [2.99, 5.24, 17.08], [1.49, 0.92, 17.08], [2.99, 2.36, 17.08], [2.99, 5.35, 19.15], [1.49, 1.02, 19.15], [2.99, 2.47, 19.15], [1.49, 3.91, 19.15], [1.49, 1.13, 21.22], [2.99, 2.57, 21.22], [1.49, 4.01, 21.22], [2.99, 5.45, 21.22], [2.99, 2.67, 23.29], [1.49, 4.12, 23.29], [2.99, 5.56, 23.29], [1.49, 1.23, 23.29], [1.49, 4.22, 25.36], [2.99, 5.66, 25.36], [1.49, 1.34, 25.36], [2.99, 2.78, 25.36], [0.0, 0.0, 27.44], [1.49, 1.44, 27.44], [0.0, 2.88, 27.44], [1.49, 4.32, 27.44], [2.99, 7.6, 6.71], [1.49, 9.05, 6.71], [2.99, 10.49, 6.71], [1.49, 6.16, 6.71], [1.49, 9.15, 8.79], [2.99, 10.59, 8.79], [1.49, 6.27, 8.79], [2.99, 7.71, 8.79], [2.99, 10.7, 10.86], [1.49, 6.37, 10.86], [2.99, 7.81, 10.86], [1.49, 9.25, 10.86], [1.49, 6.48, 12.93], [2.99, 7.92, 12.93], [1.49, 9.36, 12.93], [2.99, 10.8, 12.93], [2.99, 8.02, 15.0], [1.49, 9.46, 15.0], [2.99, 10.9, 15.0], [1.49, 6.58, 15.0], [1.49, 9.57, 17.08], [2.99, 11.01, 17.08], [1.49, 6.68, 17.08], [2.99, 8.13, 17.08], [2.99, 11.11, 19.15], [1.49, 6.79, 19.15], [2.99, 8.23, 19.15], [1.49, 9.67, 19.15], [1.49, 6.89, 21.22], [2.99, 8.34, 21.22], [1.49, 9.78, 21.22], [2.99, 11.22, 21.22], [2.99, 8.44, 23.29], [1.49, 9.88, 23.29], [2.99, 11.32, 23.29], [1.49, 7.0, 23.29], [1.49, 9.99, 25.36], [2.99, 11.43, 25.36], [1.49, 7.1, 25.36], [2.99, 8.54, 25.36], [0.0, 5.77, 27.44], [1.49, 7.21, 27.44], [0.0, 8.65, 27.44], [1.49, 10.09, 27.44], [2.99, 13.37, 6.71], [1.49, 14.81, 6.71], [2.99, 16.25, 6.71], [1.49, 11.93, 6.71], [1.49, 14.92, 8.79], [2.99, 16.36, 8.79], [1.49, 12.03, 8.79], [2.99, 13.47, 8.79], [2.99, 16.46, 10.86], [1.49, 12.14, 10.86], [2.99, 13.58, 10.86], [1.49, 15.02, 10.86], [1.49, 12.24, 12.93], [2.99, 13.68, 12.93], [1.49, 15.12, 12.93], [2.99, 16.57, 12.93], [2.99, 13.79, 15.0], [1.49, 15.23, 15.0], [2.99, 16.67, 15.0], [1.49, 12.35, 15.0], [1.49, 15.33, 17.08], [2.99, 16.77, 17.08], [1.49, 12.45, 17.08], [2.99, 13.89, 17.08], [2.99, 16.88, 19.15], [1.49, 12.55, 19.15], [2.99, 14.0, 19.15], [1.49, 15.44, 19.15], [1.49, 12.66, 21.22], [2.99, 14.1, 21.22], [1.49, 15.54, 21.22], [2.99, 16.98, 21.22], [2.99, 14.2, 23.29], [1.49, 15.65, 23.29], [2.99, 17.09, 23.29], [1.49, 12.76, 23.29], [1.49, 15.75, 25.36], [2.99, 17.19, 25.36], [1.49, 12.87, 25.36], [2.99, 14.31, 25.36], [0.0, 11.53, 27.44], [1.49, 12.97, 27.44], [0.0, 14.41, 27.44], [1.49, 15.86, 27.44], [2.98, 6.02, 47.05], [1.49, 4.29, 46.37], [2.98, 4.29, 45.43], [1.49, 6.02, 44.5], [2.98, 4.29, 43.64], [1.49, 4.29, 42.74], [2.98, 6.02, 41.89], [1.49, 4.3, 40.96], [2.98, 4.3, 40.01], [1.49, 6.03, 39.3], [2.98, 4.3, 37.41], [1.49, 6.03, 36.7], [2.98, 6.02, 35.75], [1.49, 4.29, 34.82], [2.98, 6.02, 33.97], [1.49, 6.02, 33.07], [2.98, 7.75, 32.2], [1.49, 6.01, 31.28], [2.98, 6.0, 30.32], [1.49, 7.7, 29.63], [2.98, 2.57, 47.05], [1.49, 0.83, 46.37], [2.98, 0.83, 45.43], [1.49, 2.56, 44.5], [2.98, 0.83, 43.64], [1.49, 0.83, 42.74], [2.98, 2.56, 41.89], [1.49, 0.84, 40.96], [2.98, 0.84, 40.01], [1.49, 2.57, 39.3], [2.98, 0.84, 37.41], [1.49, 2.57, 36.7], [2.98, 2.57, 35.75], [1.49, 0.84, 34.82], [2.98, 2.57, 33.97], [1.49, 2.57, 33.07], [2.98, 4.3, 32.2], [1.49, 2.58, 31.27], [2.98, 2.59, 30.32], [1.49, 4.3, 29.66], [2.98, 16.4, 47.05], [1.49, 14.67, 46.37], [2.98, 14.67, 45.43], [1.49, 16.4, 44.5], [2.98, 14.67, 43.64], [1.49, 14.67, 42.74], [2.98, 16.4, 41.89], [1.49, 14.67, 40.96], [2.98, 14.67, 40.01], [1.49, 16.4, 39.3], [2.98, 14.67, 37.41], [1.49, 16.4, 36.7], [2.98, 16.4, 35.75], [1.49, 14.67, 34.82], [2.98, 16.4, 33.97], [1.49, 16.41, 33.08], [2.98, 0.84, 32.2], [1.49, 16.43, 31.29], [2.98, 16.42, 30.38], [1.49, 0.88, 29.64], [2.98, 12.94, 47.05], [1.49, 11.21, 46.37], [2.98, 11.21, 45.43], [1.49, 12.94, 44.5], [2.98, 11.21, 43.64], [1.49, 11.21, 42.74], [2.98, 12.94, 41.89], [1.49, 11.21, 40.96], [2.98, 11.21, 40.01], [1.49, 12.94, 39.3], [2.98, 11.21, 37.41], [1.49, 12.94, 36.7], [2.98, 12.94, 35.75], [1.49, 11.21, 34.82], [2.98, 12.94, 33.97], [1.49, 12.94, 33.09], [2.98, 14.68, 32.19], [1.49, 12.94, 31.33], [2.98, 12.94, 30.44], [1.49, 14.67, 29.62], [2.98, 9.48, 47.05], [1.49, 7.75, 46.37], [2.98, 7.75, 45.43], [1.49, 9.48, 44.5], [2.98, 7.75, 43.64], [1.49, 7.75, 42.74], [2.98, 9.48, 41.89], [1.49, 7.75, 40.96], [2.98, 7.76, 40.01], [1.49, 9.48, 39.3], [2.98, 7.76, 37.41], [1.49, 9.48, 36.7], [2.98, 9.48, 35.75], [1.49, 7.75, 34.82], [2.98, 9.48, 33.97], [1.49, 9.47, 33.07], [2.98, 11.2, 32.18], [1.49, 9.45, 31.28], [2.98, 9.46, 30.37], [1.49, 11.22, 29.62]], "relaxed_positions_A": [[2.99, 1.84, 6.71], [1.49, 3.28, 6.71], [2.99, 4.72, 6.71], [1.49, 0.4, 6.71], [1.49, 3.38, 8.79], [2.99, 4.83, 8.79], [1.49, 0.5, 8.79], [2.99, 1.94, 8.79], [2.99, 4.93, 10.86], [1.49, 0.61, 10.86], [2.99, 2.05, 10.86], [1.49, 3.49, 10.86], [1.49, 0.71, 12.93], [2.99, 2.15, 12.93], [1.49, 3.59, 12.93], [2.99, 5.03, 12.93], [2.99, 2.26, 15.0], [1.49, 3.7, 15.0], [2.99, 5.14, 15.0], [1.49, 0.82, 15.0], [1.49, 3.8, 17.08], [2.99, 5.24, 17.08], [1.49, 0.92, 17.08], [2.99, 2.36, 17.08], [2.99, 5.35, 19.15], [1.49, 1.02, 19.15], [2.99, 2.47, 19.15], [1.49, 3.91, 19.15], [1.49, 1.13, 21.22], [2.99, 2.57, 21.22], [1.49, 4.01, 21.22], [2.99, 5.45, 21.22], [2.99, 2.68, 23.32], [1.49, 4.11, 23.34], [2.99, 5.56, 23.32], [1.49, 1.23, 23.32], [1.49, 4.22, 25.44], [2.99, 5.68, 25.45], [1.49, 1.3, 25.39], [2.99, 2.76, 25.45], [-0.0, -0.16, 27.41], [1.49, 1.32, 27.49], [-0.0, 2.77, 27.53], [1.49, 4.32, 27.53], [2.99, 7.6, 6.71], [1.49, 9.05, 6.71], [2.99, 10.49, 6.71], [1.49, 6.16, 6.71], [1.49, 9.15, 8.79], [2.99, 10.59, 8.79], [1.49, 6.27, 8.79], [2.99, 7.71, 8.79], [2.99, 10.7, 10.86], [1.49, 6.37, 10.86], [2.99, 7.81, 10.86], [1.49, 9.25, 10.86], [1.49, 6.48, 12.93], [2.99, 7.92, 12.93], [1.49, 9.36, 12.93], [2.99, 10.8, 12.93], [2.99, 8.02, 15.0], [1.49, 9.46, 15.0], [2.99, 10.9, 15.0], [1.49, 6.58, 15.0], [1.49, 9.57, 17.08], [2.99, 11.01, 17.08], [1.49, 6.68, 17.08], [2.99, 8.13, 17.08], [2.99, 11.11, 19.15], [1.49, 6.79, 19.15], [2.99, 8.23, 19.15], [1.49, 9.67, 19.15], [1.49, 6.89, 21.22], [2.99, 8.34, 21.22], [1.49, 9.78, 21.22], [2.99, 11.22, 21.22], [2.99, 8.44, 23.28], [1.49, 9.87, 23.28], [2.99, 11.33, 23.25], [1.49, 6.99, 23.32], [1.49, 10.01, 25.32], [2.99, 11.44, 25.28], [1.49, 7.13, 25.39], [2.99, 8.57, 25.38], [-0.0, 5.86, 27.53], [1.49, 7.32, 27.5], [0.0, 8.84, 27.41], [1.49, 10.23, 27.43], [2.99, 13.37, 6.71], [1.49, 14.81, 6.71], [2.99, 16.25, 6.71], [1.49, 11.93, 6.71], [1.49, 14.92, 8.79], [2.99, 16.36, 8.79], [1.49, 12.03, 8.79], [2.99, 13.47, 8.79], [2.99, 16.46, 10.86], [1.49, 12.14, 10.86], [2.99, 13.58, 10.86], [1.49, 15.02, 10.86], [1.49, 12.24, 12.93], [2.99, 13.68, 12.93], [1.49, 15.12, 12.93], [2.99, 16.57, 12.93], [2.99, 13.79, 15.0], [1.49, 15.23, 15.0], [2.99, 16.67, 15.0], [1.49, 12.35, 15.0], [1.49, 15.33, 17.08], [2.99, 16.77, 17.08], [1.49, 12.45, 17.08], [2.99, 13.89, 17.08], [2.99, 16.88, 19.15], [1.49, 12.55, 19.15], [2.99, 14.0, 19.15], [1.49, 15.44, 19.15], [1.49, 12.66, 21.22], [2.99, 14.1, 21.22], [1.49, 15.54, 21.22], [2.99, 16.98, 21.22], [2.99, 14.21, 23.25], [1.49, 15.65, 23.27], [2.99, 17.09, 23.28], [1.49, 12.76, 23.27], [1.49, 15.71, 25.32], [2.99, 17.16, 25.36], [1.49, 12.86, 25.29], [2.99, 14.28, 25.27], [-0.0, 11.64, 27.27], [1.49, 12.99, 27.5], [-0.0, 14.38, 27.27], [1.49, 15.74, 27.42], [2.99, 6.03, 47.03], [1.49, 4.29, 46.35], [2.99, 4.29, 45.41], [1.49, 6.02, 44.48], [2.98, 4.29, 43.62], [1.49, 4.3, 42.72], [2.99, 6.03, 41.87], [1.49, 4.3, 40.95], [2.99, 4.3, 39.99], [1.49, 6.03, 39.28], [2.99, 4.3, 37.39], [1.49, 6.03, 36.68], [2.99, 6.03, 35.73], [1.49, 4.3, 34.8], [2.99, 6.03, 33.94], [1.49, 6.03, 33.06], [2.99, 7.76, 32.16], [1.49, 6.01, 31.26], [2.99, 5.98, 30.35], [1.49, 7.64, 29.57], [2.99, 2.57, 47.03], [1.49, 0.83, 46.35], [2.99, 0.84, 45.41], [1.49, 2.56, 44.48], [2.98, 0.84, 43.62], [1.49, 0.84, 42.72], [2.99, 2.57, 41.87], [1.49, 0.84, 40.95], [2.99, 0.84, 39.99], [1.49, 2.57, 39.28], [2.99, 0.84, 37.39], [1.49, 2.57, 36.68], [2.99, 2.57, 35.73], [1.49, 0.84, 34.8], [2.99, 2.56, 33.94], [1.49, 2.57, 33.06], [2.99, 4.3, 32.19], [1.49, 2.59, 31.26], [2.99, 2.62, 30.35], [1.49, 4.3, 29.59], [2.99, 16.4, 47.03], [1.49, 14.67, 46.35], [2.99, 14.67, 45.41], [1.49, 16.4, 44.48], [2.98, 14.67, 43.62], [1.49, 14.67, 42.72], [2.99, 16.4, 41.87], [1.49, 14.67, 40.95], [2.99, 14.68, 39.99], [1.49, 16.4, 39.28], [2.99, 14.68, 37.39], [1.49, 16.4, 36.68], [2.99, 16.4, 35.73], [1.49, 14.67, 34.8], [2.99, 16.4, 33.92], [1.49, 16.4, 33.03], [2.99, 0.84, 32.16], [1.49, 16.44, 31.19], [2.99, 16.44, 30.3], [1.49, 0.96, 29.57], [2.99, 12.94, 47.03], [1.49, 11.21, 46.35], [2.99, 11.21, 45.41], [1.49, 12.94, 44.48], [2.98, 11.21, 43.62], [1.49, 11.21, 42.72], [2.99, 12.94, 41.87], [1.49, 11.22, 40.95], [2.99, 11.22, 39.99], [1.49, 12.95, 39.28], [2.99, 11.22, 37.39], [1.49, 12.95, 36.68], [2.99, 12.94, 35.73], [1.49, 11.21, 34.8], [2.99, 12.94, 33.92], [1.49, 12.94, 33.03], [2.99, 14.68, 32.11], [1.49, 12.94, 31.23], [2.99, 12.94, 30.35], [1.49, 14.67, 29.5], [2.99, 9.49, 47.03], [1.49, 7.75, 46.35], [2.99, 7.75, 45.41], [1.49, 9.48, 44.48], [2.98, 7.75, 43.62], [1.49, 7.75, 42.72], [2.99, 9.49, 41.87], [1.49, 7.76, 40.95], [2.99, 7.76, 39.99], [1.49, 9.49, 39.28], [2.99, 7.76, 37.39], [1.49, 9.49, 36.68], [2.99, 9.49, 35.73], [1.49, 7.76, 34.8], [2.99, 9.49, 33.92], [1.49, 9.49, 33.03], [2.99, 11.2, 32.11], [1.49, 9.45, 31.19], [2.99, 9.44, 30.3], [1.49, 11.21, 29.49]], "largest_force_eV_per_A": 0.07}, "notes_on_the_results": {"warnings": ["Alone, the slab of CrN has states deep in its gap, as a face that isn't fully reconstructed does. Its bare levels, the dipole and the work may therefore be far from a real surface's, and so may the line-up where the crystals hardly bond.", "The Fermi level has reached r²SCAN's own conduction band, whose carriers hold it back, so the barriers are less sure. The edges are read just behind the relaxed atoms."]}, "run_times": ["structure search with the learned potential PET-MAD and D3 (232 atoms): 274 s on 16 vCPUs (AMD EPYC).", "r²SCAN+rVV10 potentials and edges of a bulk crystal in our DFT code (4 atoms): 5 s on 16 vCPUs (AMD EPYC).", "HSE06 band edges of a bulk crystal in our DFT code (4 atoms): 26 s on 16 vCPUs (Intel Xeon).", "r²SCAN+rVV10 relaxation of a slab in our DFT code (232 atoms): 5,177 s on 60 vCPUs (Intel Xeon).", "r²SCAN+rVV10 relaxation of a slab in our DFT code (232 atoms): 4,235 s on 60 vCPUs (Intel Xeon).", "r²SCAN+rVV10 single point of a slab in our DFT code, 2 runs (132 to 232 atoms): 51 to 2,157 s each on 60 vCPUs (AMD EPYC, Intel Xeon).", "r²SCAN+rVV10 relaxation of a slab in our DFT code, 2 runs (100 to 132 atoms): 129 to 334 s each on 16 vCPUs (AMD EPYC, Intel Xeon).", "r²SCAN+rVV10 single point of a slab in our DFT code (100 atoms): 67 s on 16 vCPUs (AMD EPYC)."]}